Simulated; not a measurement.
{"formula": "Ac2ZnRhO6", "space_group": "P2_1/c", "property": "Bader charges", "method": {"name": "r²SCAN, with Bader's analysis of the density", "program": "our DFT code", "known_error": "In our tests on over 100 crystals, our DFT code's and VASP's mean charges of an element differed by 0.01 e in the median, and by about 0.3 e at most, in perchlorates, where our DFT code's match a calculation with all the electrons."}, "notes": ["A Bader charge is not an oxidation state: in a salt it's usually smaller, and in an alloy it also counts how the atoms share the space.", "Our own script averages the atoms' charges, and gives any maximum of the density on a bond between two like atoms of a non-metal or metalloid to those atoms.", "The values leave out spin–orbit coupling.", "The remaining notes are on the crystal's structure and ground state.", "The magnetic orders were compared without spin–orbit coupling, which is strong on Rh, and can change which is lowest.", "r²SCAN can choose the wrong magnetic order, or give one to a crystal that really has none."], "caution": "The crystal's structure or ground state is in some doubt; see the notes after the results.", "values": {"mean_charges_e": {"Zn": 1.39, "Rh": 1.55, "Ac": 2.29, "O": -1.25}, "mean_basin_volumes_Å3": {"Zn": 8.1, "Rh": 10.5, "Ac": 20.1, "O": 11.8}}, "structure": {"cell": {"a": 5.682, "b": 5.62, "c": 9.913, "beta": 125.01}, "sites": [["Zn", "2a", 0, 0, 0], ["Rh", "2d", 0.5, 0, 0.5], ["Ac", "4e", 0.2521, 0.0242, 0.7494], ["O", "4e", 0.1904, 0.0048, 0.2515], ["O", "4e", 0.263, 0.7178, 0.0331], ["O", "4e", 0.3169, 0.2269, 0.034]], "relaxed_in": "r²SCAN", "starting_structure": "a guess, made by putting other elements into another crystal's structure, and relaxing or resizing it with learned potentials"}, "ground_state": {"method": "r²SCAN", "program": "our DFT code", "energy_above_hull_meV_per_atom": 0, "magnetic_order": "antiferromagnetic", "kind_of_order_is_decided_in_this_method": false}, "notes_on_the_results": {"notes": ["The remaining notes are on the crystal's structure and ground state.", "The magnetic order is undecided, since the lowest states are too close to rank with confidence.", "The ground state's band edges weren't searched for again with spin–orbit coupling, so its gap with that may be too wide.", "Without a U, the gap in r²SCAN of a compound with moments on an open d shell can be several times too narrow."]}, "run_times": {"this_property": ["Our DFT code, r²SCAN single point with Bader charges (40 atoms, 192 k-points, spin-polarised): 9.7 min on 16 vCPUs (Intel Xeon)."]}}